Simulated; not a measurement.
{"property": "segregation of a dopant, solute or vacancy to a planar fault", "host": "Mo", "host_structure": "bcc", "fault": "coherent twin boundary on (1 1 2)", "guest": "Si on a site of Mo", "series": ["Guests on sites of Mo at the coherent twin boundary on (1 1 2) in bcc Mo"], "definition": "A segregation energy is that of the cell with the guest at a site, less that with it at the reference, 9.0 Å from the fault's middle. A negative one means that the fault binds the guest. The crystal is mirrored across the boundary.", "method": "r²SCAN, with plane waves and PAW, in a fixed periodic cell of 168 sites, in which the faults lie 18 Å apart and the guest 8.9 Å from its images. The learned potential PET-MAD, which knows no charge, relaxed 15 starts, with the guest or its neighbours pushed off each site. r²SCAN relaxed every atom, from each ideal site, keeping each start's symmetry, with each grain's centre held sideways. The plane waves faded out smoothly about a cutoff of 450 eV, with Gaussian smearing of 0.2 eV, and energies are taken to zero width. It was relaxed on 4×4×1 k-points, and its energy is on 7×7×2. The DFT code's search for lower electronic states ran on each final structure, on the coarser mesh, and included magnetic ones. PBEsol and RPBE repeated the main sites as single points on r²SCAN's structures, at 300 and 300 eV. The structures were scaled by 0.993 for PBEsol and 1.008 for RPBE, which brings the pure host to that functional's own volume. There is no spin–orbit coupling, and no vibration or temperature. Neighbours are listed out to 3.33 Å, or to 1.22 times the nearest one's distance if that is more.", "known_errors": "These segregation energies haven't been checked against measurements. Wider or longer cells, or denser k-meshes, moved the energies of ten substitutional solutes in nonmagnetic elemental metals by 0.005 eV (5%) on average, and at most by 0.02. Larger cells weren't tried in compounds. A search with three times the starts and no symmetry changed one of 13 cases drawn at random, none of them an interstitial, by over 0.01 eV. That was Ni in TiN, by 0.06, which can leave its site in several directions. A metal's expansion is an estimate, corrected by the finer mesh's stress and a guessed stiffness, and can differ by 0.05 Å from its relaxed structure's.", "segregation_energy_on_the_site_nearest_the_fault's_middle_eV": {"r2SCAN": -0.018, "PBEsol": -0.004, "RPBE": -0.009}, "agreement": "A method is within 0.01 of zero, so the sign is unsure. They span 0.014, or 135% of their mean size.", "lowest_site_near_the_fault": {"height_ang": -1.36, "segregation_energy_eV": {"r2SCAN": -0.191, "PBEsol": -0.158, "RPBE": -0.175}}, "sites": [{"height_ang": 0.0, "segregation_energy_eV": {"r2SCAN": -0.018, "PBEsol": -0.004, "RPBE": -0.009}, "r2SCAN": {"without_the_guest": {"neighbours_ang": "2 Mo at 2.729, 2 Mo at 2.762, 4 Mo at 2.767, 4 Mo at 3.171, 2 Mo at 3.186", "bader_charge_e": 0.0}, "neighbours_ang": "1 Mo at 2.720, 2 Mo at 2.725, 1 Mo at 2.733, 4 Mo at 2.764, 4 Mo at 3.122, 2 Mo at 3.198", "move_off_the_site_ang": 0.04, "bader_charge_e": -0.57, "segregation_on_the_coarser_mesh_eV": -0.002}}, {"height_ang": -1.36, "segregation_energy_eV": {"r2SCAN": -0.191, "PBEsol": -0.158, "RPBE": -0.175}, "r2SCAN": {"without_the_guest": {"neighbours_ang": "1 Mo at 2.698, 3 Mo at 2.711, 2 Mo at 2.729, 2 Mo at 2.767, 1 Mo at 3.130, 2 Mo at 3.143, 2 Mo at 3.171", "bader_charge_e": -0.02}, "neighbours_ang": "1 Mo at 2.649, 1 Mo at 2.677, 2 Mo at 2.684, 1 Mo at 2.719, 1 Mo at 2.747, 2 Mo at 2.793, 1 Mo at 3.009, 2 Mo at 3.086, 2 Mo at 3.168", "move_off_the_site_ang": 0.07, "bader_charge_e": -0.58, "segregation_on_the_coarser_mesh_eV": -0.205}}, {"height_ang": -2.61, "segregation_energy_eV": {"r2SCAN": 0.073}, "r2SCAN": {"without_the_guest": {"neighbours_ang": "2 Mo at 2.711, 1 Mo at 2.719, 2 Mo at 2.729, 2 Mo at 2.734, 1 Mo at 2.762, 4 Mo at 3.143, 1 Mo at 3.150, 1 Mo at 3.186", "bader_charge_e": 0.01}, "neighbours_ang": "3 Mo at 2.725, 2 Mo at 2.741, 3 Mo at 2.751, 4 Mo at 3.095, 1 Mo at 3.110, 1 Mo at 3.159", "move_off_the_site_ang": 0.0, "bader_charge_e": -0.57, "segregation_on_the_coarser_mesh_eV": 0.069}}, {"height_ang": -7.75, "segregation_energy_eV": {"r2SCAN": 0.017}, "r2SCAN": {"without_the_guest": {"neighbours_ang": "7 Mo at 2.728, 1 Mo at 2.735, 6 Mo at 3.150", "bader_charge_e": 0.0}, "neighbours_ang": "1 Mo at 2.726, 2 Mo at 2.735, 5 Mo at 2.741, 1 Mo at 3.105, 5 Mo at 3.111", "move_off_the_site_ang": 0.0, "bader_charge_e": -0.57, "segregation_on_the_coarser_mesh_eV": 0.015}}, {"height_ang": -9.04, "role": "the reference", "stands_at_eV": 0.0, "r2SCAN": {"without_the_guest": {"neighbours_ang": "8 Mo at 2.728, 6 Mo at 3.150", "bader_charge_e": 0.0}, "neighbours_ang": "2 Mo at 2.727, 6 Mo at 2.741, 6 Mo at 3.110", "move_off_the_site_ang": 0.0, "bader_charge_e": -0.56}}], "relaxation_volume_at_the_reference_from_the_cell's_pressure_r2SCAN_ang3": -3.3, "clean_fault_r2SCAN": {"energy_mJ_per_m2": 637, "expansion_along_the_normal_ang": 0.07, "volume_for_each_site_ang3": 15.7}, "perfect_crystal_r2SCAN": {"space_group": "Im-3m (229)", "unstrained_cell_to_which_the_indices_refer": {"a_ang": 3.151, "b_ang": 3.151, "c_ang": 3.151, "alpha": 90.0, "beta": 90.0, "gamma": 90.0}, "bulk_modulus_at_fixed_shape_and_sites_GPa": 272}, "structures_r2SCAN": {"about": "The atoms are those nearest the guest, in Å from it, with z along the fault's normal.", "cell_ang": [[0.0, -8.912, 0.0], [8.186, 4.456, 0.0], [0.0, 0.0, 36.151]], "at_a_height_of_0.0_ang": ["Si 0.000 0.000 0.000", "Mo -2.720 0.000 0.000", "Mo -0.849 0.000 -2.589", "Mo -0.849 0.000 2.589", "Mo 2.733 0.000 0.000", "Mo 0.954 -2.215 -1.349", "Mo 0.954 -2.215 1.349", "Mo 0.954 2.215 -1.349", "Mo 0.954 2.215 1.349", "Mo -1.754 2.211 -1.335", "Mo -1.754 2.211 1.335", "Mo -1.754 -2.211 -1.335", "Mo -1.754 -2.211 1.335", "Mo 1.858 0.000 -2.602", "Mo 1.858 0.000 2.602", "Mo -3.595 0.000 -2.607", "Mo -3.595 0.000 2.607", "Mo 0.031 4.456 0.000", "Mo 0.066 -2.233 -3.894", "Mo 0.066 -2.233 3.894", "Mo 0.066 2.233 -3.894", "Mo 0.066 2.233 3.894", "Mo 3.690 -2.222 -1.350", "Mo 3.690 -2.222 1.350", "Mo 3.690 2.222 -1.350", "Mo 3.690 2.222 1.350"], "at_the_reference": ["Si 0.000 0.000 0.000", "Mo -0.906 0.000 -2.572", "Mo 0.906 0.000 2.572", "Mo 2.738 0.000 -0.001", "Mo -2.738 0.000 0.001", "Mo -0.917 2.241 1.287", "Mo 0.917 2.241 -1.287", "Mo -0.917 -2.241 1.287", "Mo 0.917 -2.241 -1.287", "Mo -1.800 0.000 2.535", "Mo 1.800 0.000 -2.535", "Mo -1.798 2.199 -1.266", "Mo 1.798 2.199 1.266", "Mo -1.798 -2.199 -1.266", "Mo 1.798 -2.199 1.266", "Mo 0.000 2.233 3.855", "Mo 0.000 2.233 -3.855", "Mo 0.000 -2.233 3.855", "Mo 0.000 -2.233 -3.855", "Mo 0.000 -4.456 0.000", "Mo 3.644 0.000 2.567", "Mo -3.644 0.000 -2.567", "Mo -3.642 -2.231 1.282", "Mo 3.642 2.231 -1.282", "Mo -3.642 2.231 1.282", "Mo 3.642 -2.231 -1.282"]}, "run_times": ["r²SCAN relaxation of the perfect crystal, in the DFT code (1 atoms): 13 s on 8 vCPUs (AMD EPYC).", "a search of a boundary's structures on the learned potential PET-MAD (28 atoms): 36 s on 16 vCPUs (Intel Xeon).", "r²SCAN relaxation of a fault, with single points of it and of the perfect crystal, in the DFT code, in which at least one calculation stopped for want of memory (28 atoms): 1,728 s on 16 vCPUs (AMD EPYC).", "a search of a guest's sites and forms on the learned potential PET-MAD (168 atoms): 50 s on 16 vCPUs (AMD EPYC 9755).", "r²SCAN runs of the wide cell without a guest, in the DFT code, 2 runs (168 atoms): 223 to 1,948 s each on 16 vCPUs (AMD EPYC).", "r²SCAN relaxation and single point of a guest at one site, in the DFT code, 5 runs (168 atoms): 87 to 107 s each on one H100.", "PBEsol search for the perfect crystal's volume, in the DFT code (1 atoms): 5 s on 8 vCPUs (AMD EPYC).", "PBEsol single points on r²SCAN's structures, in the DFT code, 3 runs (168 atoms): 26 to 38 s each on one H100.", "RPBE search for the perfect crystal's volume, in the DFT code (1 atoms): 6 s on 8 vCPUs (AMD EPYC).", "RPBE single points on r²SCAN's structures, in the DFT code, 3 runs (168 atoms): 28 to 38 s each on one H100."]}